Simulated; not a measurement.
{"material": "Pbam Pb₃O₄(100) on P-3m1 CaZn₂P₂(0001)", "family": "junctions of semiconductors and insulators", "design": {"substrate": "CaZn2P2", "film": "Pb3O4", "fit": 1}, "method": "One abrupt interface between two stoichiometric slabs in vacuum, at 0 K, with the film strained to the substrate. Indices are on the axes of each space group's standard setting. Each crystal was relaxed beforehand in r²SCAN+rVV10 in VASP. The learned potential PET-MAD ranked its faces and endings, and with D3 chose the arrangement, and but for magnetic metals and some other magnets set the film's thinning and inner displacements and each slab's far face, which DFT holds as they are. r²SCAN+rVV10 in our DFT code (PAW, 480 eV, dipole correction) relaxed up to 6 Å on each side of the interface, and the same atoms of each slab alone, for up to three pairs of endings. The values are those of the pair with the highest work of separation less the cost of its two cuts, which is the potential's less what the bare slabs gain in DFT. Band edges are those of the unstrained bulk crystals in HSE06, plus any spin–orbit shift from r²SCAN in VASP, lined up by the atoms' potentials in each slab's middle, and followed to the interface along any field there.", "check_against_measurements": {"summary": "The valence offsets were compared with published measurements on 103 pairs, whatever face was measured, and the conduction offsets on 40, many of them derived from measured gaps. They were 0.91 and 0.93 eV off (root mean square). Half of the valence offsets were within 0.38 eV, but 19 missed by over 1 eV, and the worst by 3.9 eV. Sorted afterwards, those with a face that is said to be made neutral by a partly filled plane, or with a warning of a field, did no better than predicting no change, and those with a gap of over 6 eV were about 1.2 eV off. The work and the dipole are unchecked. About a fifth of the library was added after this comparison: most of its magnets, ordered alloys and semimetals, every crystal of over 24 atoms, and those with Pr, Nd or a noble gas.", "properties": {"valence offset": {"bar": "missed, with a mean error in a change of 0.92 eV, against a bar of 0.35 and 1.76 for predicting no change", "least_change_taken_as_resolved": "0.95 eV"}, "conduction offset": {"bar": "missed, with a mean error in a change of 0.70 eV, against a bar of 0.35 and 1.42 for predicting no change", "least_change_taken_as_resolved": "0.95 eV"}}}, "warnings": ["Nothing tests how far the two crystals would react in time, or whether this interface could be grown. Other faces, endings or oxygen contents can give very different values."], "caution": "Some of these results are doubtful; see the notes after them.", "substrate": {"formula": "CaZn2P2", "space_group": "P-3m1", "lattice_lengths_A": [4.004, 4.004, 6.79], "face": "(0001)", "cells_in_the_ending": 1, "outer_planes_before_relaxing": "Zn, P at 0.7 Å, Ca at 2.5 Å", "on_the_relaxed_bare_face": "each element's outermost atom lies at a depth of 0.0 Å for Zn, 0.4 Å for P and 2.3 Å for Ca", "hse06_gap_eV": 1.5, "r2scan_rvv10_gap_without_spin_orbit_coupling_eV": 1.08, "spin_orbit_coupling_included": true, "bare_ionisation_energy_eV": 4.83, "bare_electron_affinity_eV": 3.33}, "film": {"formula": "Pb3O4", "space_group": "Pbam", "lattice_lengths_A": [6.808, 9.883, 3.439], "face": "(100)", "cells_in_the_ending": 1, "outer_planes_before_relaxing": "O₂, Pb₃ at 1.1 Å, O₂ at 2.2 Å", "on_the_relaxed_bare_face": "each element's outermost atom lies at a depth of 0.0 Å for O and 0.9 Å for Pb", "note": "The lattice lengths are the unstrained crystal's, and the bare levels the strained film's.", "hse06_gap_eV": 1.74, "r2scan_rvv10_gap_without_spin_orbit_coupling_eV": 1.23, "spin_orbit_coupling_included": true, "bare_ionisation_energy_eV": 6.39, "bare_electron_affinity_eV": 4.65}, "fit": "2 cells of Pb₃O₄(100) on 5 of CaZn₂P₂(0001), with [001] along [1-100], in 69.4 Å² and 198 atoms; the film is strained by +1.3% and +0.8% in the plane and −0.5% along its normal", "values": {"valence_offset_eV": -1.61, "conduction_offset_eV": -1.36, "work_of_separation_J_per_m2": 0.59, "shortest_distance_across_A": 2.09, "interface_dipole_eV": -0.05, "alignment": "staggered (type II), with the lower conduction edge in Pb₃O₄ and the higher valence edge in CaZn₂P₂"}, "standard_errors": {"valence_offset_eV": 0.2, "conduction_offset_eV": 0.2, "interface_dipole_eV": 0.2}, "definitions": {"valence_offset_eV": "The film's valence edge less the substrate's.", "conduction_offset_eV": "The film's conduction edge less the substrate's.", "work_of_separation_J_per_m2": "The energy to part the interface into two relaxed slabs, with the film still strained.", "shortest_distance_across_A": "The shortest distance between an atom of the substrate and one of the film.", "interface_dipole_eV": "How far joining raises the film's levels against the substrate's, from where a common vacuum level puts them.", "standard_errors": "Rough allowances for tied endings, a field in a slab, charge in r²SCAN's bands or a semimetal's gap on the k-mesh. They aren't statistical, and leave out the method's own error."}, "search": ["the learned potential PET-MAD, with D3's dispersion, relaxed 32 placings, and has a work of separation of 0.85 J/m² for this one", "CaZn₂P₂ ends, before relaxing and in one cell of its face, in Zn, P at 0.7 Å, Ca at 2.5 Å", "Pb₃O₄ ends, before relaxing and in one cell of its face, in O₂, Pb₃ at 1.1 Å, O₂ at 2.2 Å"], "other_endings": [], "bonding": "shortest distance across 2.09 Å (O–Zn, the film's atom first); contacts within 1.17 times their covalent radii and 0.7 Å of both atoms' shortest: O–Zn 4.3 per nm² at 2.09–2.12 Å", "structure": {"cell_A": [[0.0, 6.935, 0.0], [-10.009, -3.467, 0.0], [0.0, 0.0, 64.0]], "symbols": "Zn P Ca P Zn Zn P Ca P Zn Zn P Ca P Zn Zn P Ca P Zn Zn P Ca P Zn Zn P Ca P Zn Zn P Ca P Zn Zn P Ca P Zn Zn P Ca P Zn Zn P Ca P Zn Zn P Ca P Zn Zn P Ca P Zn Zn P Ca P Zn Zn P Ca P Zn Zn P Ca P Zn Zn P Ca P Zn Zn P Ca P Zn Zn P Ca P Zn Zn P Ca P Zn Zn P Ca P Zn O O Pb Pb Pb O O O O Pb Pb Pb O O O O Pb Pb Pb O O O O Pb Pb Pb O O O O Pb Pb Pb O O O O Pb Pb Pb O O O O Pb Pb Pb O O O O Pb Pb Pb O O O O Pb Pb Pb O O O O Pb Pb Pb O O O O Pb Pb Pb O O O O Pb Pb Pb O O O O Pb Pb Pb O O O O Pb Pb Pb O O", "substrate_atoms": 100, "positions_from_the_learned_potential_A": [[-6.01, 1.16, 7.34], [-8.01, 2.31, 7.7], [-8.01, -0.0, 9.61], [-6.01, 1.16, 11.38], [-8.01, 2.31, 12.07], [-6.01, 1.16, 13.88], [-8.01, 2.31, 14.59], [-8.01, -0.0, 16.37], [-6.01, 1.16, 18.16], [-8.01, 2.31, 18.86], [-6.01, 1.16, 20.67], [-8.01, 2.31, 21.38], [-8.01, -0.0, 23.16], [-6.01, 1.16, 24.95], [-8.01, 2.31, 25.66], [-6.01, 1.16, 27.46], [-8.01, 2.32, 28.12], [-8.0, 0.04, 29.95], [-6.03, 1.13, 31.74], [-8.1, 2.42, 32.36], [-2.0, 1.16, 7.34], [-4.01, 2.31, 7.7], [-4.0, -0.0, 9.61], [-2.0, 1.16, 11.38], [-4.0, 2.31, 12.07], [-2.0, 1.16, 13.88], [-4.0, 2.31, 14.59], [-4.0, -0.0, 16.37], [-2.0, 1.16, 18.16], [-4.0, 2.31, 18.86], [-2.0, 1.16, 20.67], [-4.0, 2.31, 21.38], [-4.0, -0.0, 23.16], [-2.0, 1.16, 24.95], [-4.0, 2.31, 25.66], [-2.0, 1.16, 27.46], [-4.0, 2.3, 28.15], [-4.04, -0.04, 30.03], [-1.93, 1.18, 31.96], [-4.01, 2.25, 32.18], [-4.01, 4.62, 7.34], [-6.01, -1.16, 7.7], [-6.01, 3.47, 9.61], [-4.0, 4.62, 11.38], [-6.01, -1.16, 12.07], [-4.0, 4.62, 13.88], [-6.01, -1.16, 14.59], [-6.01, 3.47, 16.37], [-4.0, 4.62, 18.16], [-6.01, -1.16, 18.86], [-4.0, 4.62, 20.67], [-6.01, -1.16, 21.38], [-6.01, 3.47, 23.16], [-4.0, 4.62, 24.95], [-6.01, -1.16, 25.66], [-4.0, 4.62, 27.46], [-6.0, -1.16, 28.13], [-6.0, 3.45, 29.98], [-3.97, 4.59, 31.87], [-6.06, -1.28, 32.45], [-8.01, -2.31, 7.34], [-0.0, 2.31, 7.7], [-0.0, -0.0, 9.61], [-8.01, -2.31, 11.38], [0.0, 2.31, 12.07], [-8.01, -2.31, 13.88], [0.0, 2.31, 14.59], [0.0, 0.0, 16.37], [-8.01, -2.31, 18.16], [0.0, 2.31, 18.86], [-8.01, -2.31, 20.67], [0.0, 2.31, 21.38], [0.0, 0.0, 23.16], [-8.01, -2.31, 24.95], [0.0, 2.31, 25.66], [-8.01, -2.31, 27.46], [-0.0, 2.31, 28.12], [-0.01, 0.03, 29.95], [-8.0, -2.29, 31.52], [-9.81, -1.04, 32.41], [-0.0, 4.62, 7.34], [-2.0, 5.78, 7.7], [-2.0, 3.47, 9.61], [-0.0, 4.62, 11.38], [-2.0, 5.78, 12.07], [0.0, 4.62, 13.88], [-2.0, 5.78, 14.59], [-2.0, 3.47, 16.37], [0.0, 4.62, 18.16], [-2.0, 5.78, 18.86], [0.0, 4.62, 20.67], [-2.0, 5.78, 21.38], [-2.0, 3.47, 23.16], [0.0, 4.62, 24.95], [-2.0, 5.78, 25.66], [0.0, 4.62, 27.46], [-2.01, 5.78, 28.15], [-1.98, 3.44, 29.99], [-0.02, 4.65, 31.64], [-1.99, 5.78, 32.2], [-7.07, -0.62, 56.66], [-9.95, -2.35, 56.64], [-4.96, -0.62, 55.64], [-8.01, 1.11, 55.75], [-1.01, 6.32, 55.68], [-6.07, 1.11, 54.64], [-8.98, 2.85, 54.58], [-3.98, -0.62, 53.4], [-1.17, 1.12, 53.31], [-6.21, -0.62, 52.32], [-3.08, 1.12, 52.3], [-9.97, 2.85, 52.28], [-5.01, 1.11, 51.3], [-2.2, -0.61, 51.19], [-7.2, -0.61, 50.02], [-0.01, 1.11, 49.91], [-4.98, -0.62, 48.96], [-8.09, 1.12, 48.91], [-1.2, 6.32, 48.86], [-6.17, 1.12, 47.91], [-8.98, 2.84, 47.81], [-3.98, -0.62, 46.63], [-1.16, 1.12, 46.52], [-6.2, -0.61, 45.57], [-3.09, 1.12, 45.53], [-9.98, 2.85, 45.47], [-5.01, 1.11, 44.52], [-2.2, -0.61, 44.42], [-7.2, -0.61, 43.25], [-0.01, 1.11, 43.14], [-4.98, -0.62, 42.18], [-8.09, 1.12, 42.14], [-1.2, 6.32, 42.09], [-6.17, 1.12, 41.14], [-8.98, 2.84, 41.03], [-3.98, -0.62, 39.85], [-1.16, 1.12, 39.75], [-6.23, -0.62, 38.93], [-3.1, 1.12, 38.75], [-9.94, 2.86, 38.79], [-5.04, 1.11, 37.75], [-2.24, -0.62, 37.58], [-7.29, -0.61, 36.57], [-0.16, 1.06, 36.27], [-5.05, -0.49, 35.67], [-8.12, 1.13, 35.48], [-1.3, 6.27, 35.43], [-6.14, 1.19, 34.72], [-8.8, 2.78, 34.23], [-7.07, 2.85, 56.66], [-9.95, 1.12, 56.64], [-4.96, 2.84, 55.64], [-8.01, -2.35, 55.75], [-1.01, 2.85, 55.68], [-6.07, 4.58, 54.64], [-8.98, -0.62, 54.58], [-3.98, 2.85, 53.4], [-1.17, 4.59, 53.31], [-6.21, 2.85, 52.32], [-3.08, 4.59, 52.3], [-9.97, -0.61, 52.28], [-5.01, 4.58, 51.3], [-2.2, 2.86, 51.19], [-7.2, 2.86, 50.02], [-0.01, 4.58, 49.91], [-4.98, 2.85, 48.96], [-8.09, -2.35, 48.91], [-1.2, 2.85, 48.86], [-6.17, 4.58, 47.91], [-8.98, -0.63, 47.81], [-3.98, 2.85, 46.63], [-1.16, 4.59, 46.52], [-6.2, 2.85, 45.57], [-3.09, 4.59, 45.53], [-9.98, -0.61, 45.47], [-5.01, 4.58, 44.52], [-2.2, 2.86, 44.42], [-7.2, 2.86, 43.25], [-0.01, 4.58, 43.14], [-4.98, 2.85, 42.18], [-8.09, -2.35, 42.14], [-1.2, 2.85, 42.09], [-6.17, 4.58, 41.14], [-8.98, -0.63, 41.03], [-3.98, 2.85, 39.85], [-1.16, 4.59, 39.75], [-6.22, 2.86, 38.84], [-3.09, 4.58, 38.75], [-9.96, -0.62, 38.78], [-5.03, 4.59, 37.77], [-2.22, 2.85, 37.62], [-7.2, 3.03, 36.52], [-0.06, 4.61, 36.41], [-5.13, 3.05, 35.46], [-8.16, -2.31, 35.32], [-1.3, 2.86, 35.41], [-6.21, -2.07, 34.36], [-9.15, -0.64, 34.32]], "relaxed_positions_A": [[-6.01, 1.16, 7.34], [-8.01, 2.31, 7.7], [-8.01, -0.0, 9.61], [-6.01, 1.16, 11.38], [-8.01, 2.31, 12.07], [-6.01, 1.16, 13.88], [-8.01, 2.31, 14.59], [-8.01, 0.0, 16.37], [-6.01, 1.16, 18.16], [-8.01, 2.31, 18.86], [-6.01, 1.16, 20.67], [-8.01, 2.31, 21.38], [-8.01, 0.0, 23.16], [-6.01, 1.16, 24.95], [-8.01, 2.31, 25.66], [-6.01, 1.16, 27.46], [-8.01, 2.32, 28.14], [-8.0, 0.03, 29.95], [-6.05, 1.13, 31.78], [-8.11, 2.4, 32.37], [-2.0, 1.16, 7.34], [-4.01, 2.31, 7.7], [-4.0, -0.0, 9.61], [-2.0, 1.16, 11.38], [-4.0, 2.31, 12.07], [-2.0, 1.16, 13.88], [-4.0, 2.31, 14.59], [-4.0, 0.0, 16.37], [-2.0, 1.16, 18.16], [-4.0, 2.31, 18.86], [-2.0, 1.16, 20.67], [-4.0, 2.31, 21.38], [-4.0, 0.0, 23.16], [-2.0, 1.16, 24.95], [-4.0, 2.31, 25.66], [-2.0, 1.16, 27.46], [-4.0, 2.3, 28.17], [-4.06, -0.03, 29.99], [-1.95, 1.19, 32.06], [-4.04, 2.25, 32.19], [-4.01, 4.62, 7.34], [-6.01, -1.16, 7.7], [-6.01, 3.47, 9.61], [-4.0, 4.62, 11.38], [-6.01, -1.16, 12.07], [-4.0, 4.62, 13.88], [-6.01, -1.16, 14.59], [-6.01, 3.47, 16.37], [-4.0, 4.62, 18.16], [-6.01, -1.16, 18.86], [-4.0, 4.62, 20.67], [-6.01, -1.16, 21.38], [-6.01, 3.47, 23.16], [-4.0, 4.62, 24.95], [-6.01, -1.16, 25.66], [-4.0, 4.62, 27.46], [-6.01, -1.16, 28.15], [-6.02, 3.45, 29.97], [-3.99, 4.59, 31.9], [-6.07, -1.26, 32.44], [-8.01, -2.31, 7.34], [-0.0, 2.31, 7.7], [-0.0, -0.0, 9.61], [-8.01, -2.31, 11.38], [0.0, 2.31, 12.07], [-8.01, -2.31, 13.88], [0.0, 2.31, 14.59], [0.0, 0.0, 16.37], [-8.01, -2.31, 18.16], [0.0, 2.31, 18.86], [-8.01, -2.31, 20.67], [0.0, 2.31, 21.38], [0.0, 0.0, 23.16], [-8.01, -2.31, 24.95], [0.0, 2.31, 25.66], [-8.01, -2.31, 27.46], [-0.01, 2.31, 28.14], [-0.01, 0.03, 29.95], [-8.02, -2.3, 31.59], [-9.84, -1.05, 32.42], [-0.0, 4.62, 7.34], [-2.0, 5.78, 7.7], [-2.0, 3.47, 9.61], [-0.0, 4.62, 11.38], [-2.0, 5.78, 12.07], [0.0, 4.62, 13.88], [-2.0, 5.78, 14.59], [-2.0, 3.47, 16.37], [0.0, 4.62, 18.16], [-2.0, 5.78, 18.86], [0.0, 4.62, 20.67], [-2.0, 5.78, 21.38], [-2.0, 3.47, 23.16], [0.0, 4.62, 24.95], [-2.0, 5.78, 25.66], [0.0, 4.62, 27.46], [-2.01, 5.78, 28.17], [-1.98, 3.44, 29.97], [-0.04, 4.65, 31.69], [-2.01, 5.78, 32.19], [-7.05, -0.62, 56.69], [-9.93, -2.34, 56.66], [-4.94, -0.62, 55.66], [-8.0, 1.12, 55.77], [-0.99, 6.33, 55.7], [-6.05, 1.12, 54.67], [-8.97, 2.86, 54.6], [-3.97, -0.61, 53.43], [-1.15, 1.13, 53.33], [-6.2, -0.61, 52.34], [-3.06, 1.13, 52.32], [-9.95, 2.86, 52.3], [-4.99, 1.12, 51.32], [-2.18, -0.6, 51.22], [-7.19, -0.61, 50.05], [0.01, 1.12, 49.94], [-4.96, -0.61, 48.99], [-8.08, 1.12, 48.94], [-1.18, 6.33, 48.89], [-6.15, 1.12, 47.94], [-8.96, 2.85, 47.83], [-3.96, -0.61, 46.65], [-1.15, 1.13, 46.55], [-6.19, -0.61, 45.59], [-3.07, 1.12, 45.55], [-9.97, 2.86, 45.5], [-4.99, 1.12, 44.55], [-2.18, -0.6, 44.44], [-7.19, -0.61, 43.27], [0.01, 1.12, 43.16], [-4.96, -0.61, 42.21], [-8.08, 1.12, 42.16], [-1.18, 6.33, 42.11], [-6.15, 1.12, 41.16], [-8.96, 2.85, 41.05], [-3.96, -0.61, 39.88], [-1.15, 1.13, 39.77], [-6.2, -0.61, 38.92], [-3.09, 1.12, 38.77], [-9.98, 2.86, 38.75], [-5.03, 1.12, 37.76], [-2.2, -0.61, 37.62], [-7.24, -0.62, 36.58], [-0.11, 1.08, 36.3], [-5.03, -0.5, 35.66], [-8.1, 1.12, 35.51], [-1.2, 6.28, 35.36], [-6.14, 1.18, 34.72], [-8.83, 2.78, 34.29], [-7.05, 2.85, 56.69], [-9.93, 1.13, 56.66], [-4.94, 2.85, 55.66], [-8.0, -2.35, 55.77], [-0.99, 2.86, 55.7], [-6.05, 4.59, 54.67], [-8.97, -0.61, 54.6], [-3.97, 2.86, 53.43], [-1.15, 4.59, 53.33], [-6.2, 2.86, 52.34], [-3.06, 4.6, 52.32], [-9.95, -0.61, 52.3], [-4.99, 4.59, 51.32], [-2.18, 2.87, 51.22], [-7.19, 2.86, 50.05], [0.01, 4.59, 49.94], [-4.96, 2.86, 48.99], [-8.08, -2.35, 48.94], [-1.18, 2.86, 48.89], [-6.15, 4.59, 47.94], [-8.96, -0.62, 47.83], [-3.96, 2.85, 46.65], [-1.15, 4.59, 46.55], [-6.19, 2.86, 45.59], [-3.07, 4.59, 45.55], [-9.97, -0.61, 45.5], [-4.99, 4.59, 44.55], [-2.18, 2.87, 44.44], [-7.19, 2.86, 43.27], [0.01, 4.59, 43.16], [-4.96, 2.86, 42.21], [-8.08, -2.35, 42.16], [-1.18, 2.86, 42.11], [-6.15, 4.59, 41.16], [-8.96, -0.62, 41.05], [-3.96, 2.85, 39.88], [-1.15, 4.59, 39.77], [-6.2, 2.87, 38.83], [-3.08, 4.59, 38.76], [-9.98, -0.61, 38.76], [-5.03, 4.6, 37.78], [-2.19, 2.85, 37.65], [-7.17, 3.02, 36.53], [-0.03, 4.61, 36.45], [-5.1, 3.04, 35.44], [-8.13, -2.31, 35.32], [-1.25, 2.86, 35.39], [-6.2, -2.09, 34.39], [-9.11, -0.61, 34.36]], "largest_force_eV_per_A": 0.035}, "notes_on_the_results": {"warnings": ["In r²SCAN's narrower gaps the two crystals' bands overlap, so charge that passes between them may make the offsets too small."]}, "run_times": ["structure search with the learned potential PET-MAD and D3 (198 atoms): 315 s on 16 vCPUs (AMD EPYC).", "r²SCAN+rVV10 potentials and edges of a bulk crystal in our DFT code, 2 runs (5 to 14 atoms): 6 to 8 s each on 16 vCPUs (AMD EPYC).", "HSE06 band edges of a bulk crystal in our DFT code, 2 runs (5 to 14 atoms): 8 to 11 s each on 16 vCPUs (AMD EPYC, Intel Xeon).", "r²SCAN+rVV10 relaxation of a slab in our DFT code, 3 runs (98 to 198 atoms): 132 to 1,004 s each on 16 vCPUs (Intel Xeon).", "r²SCAN+rVV10 single point of a slab in our DFT code, 3 runs (98 to 198 atoms): 73 to 399 s each on 16 vCPUs (Intel Xeon)."]}